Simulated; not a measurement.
{"material": "R-3c Ba₃W₂O₉(01-12) on Pnma Ca₂Si(011)", "family": "junctions of semiconductors and insulators", "design": {"substrate": "Ca2Si", "film": "Ba3W2O9", "fit": 1}, "method": "One abrupt interface between two stoichiometric slabs in vacuum, at 0 K, with the film strained to the substrate. Indices are on the axes of each space group's standard setting. Each crystal was relaxed beforehand in r²SCAN+rVV10 in VASP. The learned potential PET-MAD ranked its faces and endings, and with D3 chose the arrangement, and but for magnetic metals and some other magnets set the film's thinning and inner displacements and each slab's far face, which DFT holds as they are. r²SCAN+rVV10 in our DFT code (PAW, 480 eV, dipole correction) relaxed up to 6 Å on each side of the interface, and the same atoms of each slab alone, for up to three pairs of endings. The values are those of the pair with the highest work of separation less the cost of its two cuts, which is the potential's less what the bare slabs gain in DFT. Band edges are those of the unstrained bulk crystals in HSE06, plus any spin–orbit shift from r²SCAN in VASP, lined up by the atoms' potentials in each slab's middle, and followed to the interface along any field there.", "check_against_measurements": {"summary": "The valence offsets were compared with published measurements on 103 pairs, whatever face was measured, and the conduction offsets on 40, many of them derived from measured gaps. They were 0.91 and 0.93 eV off (root mean square). Half of the valence offsets were within 0.38 eV, but 19 missed by over 1 eV, and the worst by 3.9 eV. Sorted afterwards, those with a face that is said to be made neutral by a partly filled plane, or with a warning of a field, did no better than predicting no change, and those with a gap of over 6 eV were about 1.2 eV off. The work and the dipole are unchecked. About a fifth of the library was added after this comparison: most of its magnets, ordered alloys and semimetals, every crystal of over 24 atoms, and those with Pr, Nd or a noble gas.", "properties": {"valence offset": {"bar": "missed, with a mean error in a change of 0.92 eV, against a bar of 0.35 and 1.76 for predicting no change", "least_change_taken_as_resolved": "0.95 eV"}, "conduction offset": {"bar": "missed, with a mean error in a change of 0.70 eV, against a bar of 0.35 and 1.42 for predicting no change", "least_change_taken_as_resolved": "0.95 eV"}}}, "warnings": ["Only those faces of Ba₃W₂O₉ that have small cells were tried, so it may have one of lower energy.", "Nothing tests how far the two crystals would react in time, or whether this interface could be grown. Other faces, endings or oxygen contents can give very different values."], "caution": "Some of these results are doubtful; see the notes after them.", "substrate": {"formula": "Ca2Si", "space_group": "Pnma", "lattice_lengths_A": [7.59, 4.809, 8.998], "face": "(011)", "cells_in_the_ending": 1, "outer_planes_before_relaxing": "Ca₂, Ca₂Si₂ at 1.1 Å, Ca₂Si₂ at 2.5 Å", "on_the_relaxed_bare_face": "each element's outermost atom lies at a depth of 0.0 Å for Ca and 0.9 Å for Si", "hse06_gap_eV": 0.68, "r2scan_rvv10_gap_without_spin_orbit_coupling_eV": 0.5, "spin_orbit_coupling_included": false, "bare_ionisation_energy_eV": 2.51, "bare_electron_affinity_eV": 1.84}, "film": {"formula": "Ba3W2O9", "space_group": "R-3c", "lattice_lengths_A": [10.1, 10.1, 13.839], "face": "(01-12)", "cells_in_the_ending": 1, "outer_planes_before_relaxing": "O₂, Ba₂O₂ at 0.9 Å, W₂O₂ at 1.6 Å, O₂ at 1.8 Å (the cut goes through a plane of O₄, and leaves it partly filled, with O₂)", "on_the_relaxed_bare_face": "each element's outermost atom lies at a depth of 0.0 Å for O, 1.0 Å for Ba and 1.3 Å for W", "note": "The lattice lengths are the unstrained crystal's, and the bare levels the strained film's.", "hse06_gap_eV": 4.92, "r2scan_rvv10_gap_without_spin_orbit_coupling_eV": 3.89, "spin_orbit_coupling_included": true, "bare_ionisation_energy_eV": 7.05, "bare_electron_affinity_eV": 2.12}, "fit": "1 cell of Ba₃W₂O₉(01-12) on 1 of Ca₂Si(011), with [01-1-1] along [100], in 77.4 Å² and 184 atoms; the film is strained by +2.1% and +1.0% in the plane and −1.2% along its normal", "values": {"valence_offset_eV": -3.98, "conduction_offset_eV": 0.26, "work_of_separation_J_per_m2": 0.83, "shortest_distance_across_A": 2.15, "interface_dipole_eV": 0.55, "alignment": "straddling (type I), with the lower conduction edge in Ca₂Si and the higher valence edge in Ca₂Si"}, "standard_errors": {}, "definitions": {"valence_offset_eV": "The film's valence edge less the substrate's.", "conduction_offset_eV": "The film's conduction edge less the substrate's.", "work_of_separation_J_per_m2": "The energy to part the interface into two relaxed slabs, with the film still strained.", "shortest_distance_across_A": "The shortest distance between an atom of the substrate and one of the film.", "interface_dipole_eV": "How far joining raises the film's levels against the substrate's, from where a common vacuum level puts them."}, "search": ["the learned potential PET-MAD, with D3's dispersion, relaxed 32 placings, and has a work of separation of 1.17 J/m² for this one", "Ca₂Si ends, before relaxing and in one cell of its face, in Ca₂, Ca₂Si₂ at 1.1 Å, Ca₂Si₂ at 2.5 Å", "Ba₃W₂O₉ ends, before relaxing and in one cell of its face, in O₂, Ba₂O₂ at 0.9 Å, W₂O₂ at 1.6 Å, O₂ at 1.8 Å (the cut goes through a plane of O₄, and leaves it partly filled, with O₂)"], "other_endings": [], "bonding": "shortest distance across 2.15 Å (O–Ca, the film's atom first); contacts within 1.17 times their covalent radii and 0.7 Å of both atoms' shortest: O–Ca 7.7 per nm² at 2.15–2.38 Å, Ba–Si 1.3 per nm² at 3.69 Å", "structure": {"cell_A": [[7.59, 0.0, 0.0], [0.0, 10.203, 0.0], [0.0, 0.0, 60.48]], "symbols": "Ca Ca Ca Ca Si Si Si Si Ca Ca Ca Ca Ca Ca Ca Ca Si Si Si Si Ca Ca Ca Ca Ca Ca Ca Ca Si Si Si Si Ca Ca Ca Ca Ca Ca Ca Ca Si Si Si Si Ca Ca Ca Ca Ca Ca Ca Ca Si Si Si Si Ca Ca Ca Ca Ca Ca Ca Ca Si Si Si Si Ca Ca Ca Ca O O Ba Ba O O W W O O O O Ba Ba O O O O O O W W O O Ba Ba O O O O Ba Ba O O W W O O O O Ba Ba O O O O O O W W O O Ba Ba O O O O Ba Ba O O W W O O O O Ba Ba O O O O O O W W O O Ba Ba O O O O Ba Ba O O W W O O O O Ba Ba O O O O O O W W O O Ba Ba O O", "substrate_atoms": 72, "positions_from_the_learned_potential_A": [[3.22, 3.83, 6.63], [0.57, 8.94, 6.64], [5.1, 6.7, 7.33], [6.28, 1.59, 7.33], [1.71, 1.43, 7.58], [2.09, 6.53, 7.58], [5.49, 4.1, 8.71], [5.89, 9.21, 8.71], [2.96, 9.15, 8.75], [0.84, 4.05, 8.75], [3.78, 2.07, 9.97], [0.02, 7.17, 9.98], [3.61, 5.92, 10.45], [0.19, 0.82, 10.45], [4.97, 9.04, 11.58], [6.42, 3.94, 11.58], [1.87, 3.71, 11.7], [1.92, 8.81, 11.7], [5.72, 6.5, 12.94], [5.67, 1.4, 12.94], [2.62, 1.17, 13.06], [1.17, 6.27, 13.06], [3.94, 4.25, 14.14], [7.44, 9.35, 14.14], [3.65, 8.22, 14.75], [0.15, 3.12, 14.75], [4.97, 1.11, 15.82], [6.42, 6.21, 15.82], [1.87, 5.98, 15.94], [1.92, 0.88, 15.94], [5.72, 8.76, 17.18], [5.67, 3.66, 17.18], [2.62, 3.43, 17.3], [1.17, 8.53, 17.3], [3.94, 6.52, 18.38], [7.44, 1.42, 18.38], [3.65, 0.28, 18.99], [0.15, 5.39, 18.99], [4.97, 3.37, 20.06], [6.42, 8.47, 20.06], [1.87, 8.24, 20.19], [1.92, 3.14, 20.19], [5.72, 0.83, 21.42], [5.67, 5.93, 21.42], [2.62, 5.7, 21.55], [1.17, 0.6, 21.55], [3.94, 8.79, 22.62], [7.44, 3.69, 22.62], [3.65, 2.55, 23.23], [0.15, 7.65, 23.23], [4.97, 5.64, 24.3], [6.42, 0.54, 24.3], [1.87, 0.31, 24.43], [1.92, 5.41, 24.43], [5.72, 3.09, 25.66], [5.67, 8.2, 25.66], [2.59, 7.96, 25.82], [1.15, 2.89, 25.74], [3.97, 0.89, 26.88], [7.48, 5.93, 27.07], [3.77, 4.77, 27.49], [0.12, 9.96, 27.49], [4.7, 7.93, 28.61], [6.5, 2.78, 28.76], [1.91, 2.72, 28.45], [1.86, 7.79, 28.75], [5.95, 5.45, 29.71], [5.68, 0.23, 29.81], [2.74, 0.53, 30.13], [1.45, 4.83, 30.41], [4.76, 4.18, 32.01], [7.18, 7.99, 30.5], [5.53, 6.29, 53.85], [1.73, 3.34, 53.85], [6.73, 3.95, 52.86], [2.93, 5.68, 52.86], [6.73, 8.93, 53.03], [2.94, 0.69, 53.02], [6.13, 7.33, 52.51], [2.34, 2.29, 52.51], [0.17, 6.48, 52.23], [3.97, 3.14, 52.23], [4.27, 8.0, 52.1], [0.47, 1.62, 52.1], [5.16, 0.42, 51.31], [1.37, 9.21, 51.32], [5.26, 5.83, 51.21], [1.46, 3.8, 51.2], [2.46, 1.56, 50.51], [6.25, 8.07, 50.51], [6.54, 3.09, 50.4], [2.74, 6.54, 50.4], [0.56, 2.29, 50.13], [4.35, 7.33, 50.13], [0.07, 0.62, 49.59], [3.87, 9.01, 49.59], [7.53, 5.71, 49.51], [3.74, 3.91, 49.51], [1.17, 3.05, 48.6], [4.97, 6.58, 48.6], [4.94, 1.46, 48.54], [1.14, 8.16, 48.53], [6.16, 9.03, 47.69], [2.36, 0.58, 47.69], [6.07, 3.89, 47.64], [2.28, 5.73, 47.64], [5.58, 2.25, 47.03], [1.78, 7.36, 47.04], [7.17, 1.44, 46.75], [3.37, 8.18, 46.75], [3.65, 3.0, 46.7], [7.45, 6.62, 46.71], [4.65, 5.61, 45.9], [0.85, 4.01, 45.9], [4.65, 0.79, 45.91], [0.85, 8.83, 45.9], [1.85, 6.62, 45.1], [5.64, 3.0, 45.1], [5.92, 8.18, 45.06], [2.12, 1.44, 45.06], [7.51, 7.36, 44.77], [3.71, 2.26, 44.77], [7.02, 5.73, 44.17], [3.22, 3.89, 44.17], [6.93, 0.58, 44.12], [3.13, 9.04, 44.12], [0.56, 8.16, 43.27], [4.36, 1.46, 43.27], [4.35, 6.56, 43.18], [0.55, 3.06, 43.17], [5.57, 3.93, 42.33], [1.78, 5.68, 42.33], [5.48, 8.99, 42.28], [1.69, 0.63, 42.28], [4.99, 7.35, 41.67], [1.2, 2.26, 41.68], [6.59, 6.54, 41.39], [2.79, 3.08, 41.39], [3.06, 8.1, 41.34], [6.86, 1.52, 41.35], [4.06, 0.51, 40.54], [0.26, 9.11, 40.54], [4.06, 5.89, 40.55], [0.26, 3.73, 40.54], [1.26, 1.52, 39.74], [5.05, 8.1, 39.74], [5.33, 3.08, 39.7], [1.53, 6.54, 39.7], [6.92, 2.26, 39.41], [3.12, 7.36, 39.41], [6.43, 0.63, 38.81], [2.63, 8.99, 38.81], [6.34, 5.68, 38.76], [2.54, 3.93, 38.76], [7.56, 3.03, 37.85], [3.77, 6.53, 37.89], [3.55, 1.57, 37.47], [7.54, 8.18, 37.82], [5.03, 9.08, 37.08], [1.14, 0.52, 37.07], [4.76, 3.85, 36.51], [1.04, 5.72, 36.92], [4.2, 2.22, 35.91], [0.56, 7.38, 36.33], [5.77, 1.35, 35.81], [2.18, 8.16, 36.05], [2.38, 3.23, 35.31], [6.21, 6.66, 35.96], [3.47, 5.75, 35.34], [7.27, 3.99, 35.3], [3.09, 0.87, 34.9], [7.27, 8.84, 35.2], [0.64, 6.58, 34.4], [4.46, 2.81, 33.88], [4.74, 8.19, 34.18], [0.65, 1.91, 33.69], [6.35, 7.3, 34.04], [2.4, 2.34, 33.51], [5.7, 5.69, 33.5], [2.42, 3.84, 32.44], [5.72, 0.48, 33.18], [2.0, 8.93, 33.55], [7.07, 8.28, 32.67], [2.88, 1.0, 32.34]], "relaxed_positions_A": [[3.22, 3.83, 6.63], [0.57, 8.94, 6.64], [5.1, 6.7, 7.33], [6.28, 1.59, 7.33], [1.71, 1.43, 7.58], [2.09, 6.53, 7.58], [5.49, 4.1, 8.71], [5.89, 9.21, 8.71], [2.96, 9.15, 8.75], [0.84, 4.05, 8.75], [3.78, 2.07, 9.97], [0.02, 7.17, 9.98], [3.61, 5.92, 10.45], [0.19, 0.82, 10.45], [4.97, 9.04, 11.58], [6.42, 3.94, 11.58], [1.87, 3.71, 11.7], [1.92, 8.81, 11.7], [5.72, 6.5, 12.94], [5.67, 1.4, 12.94], [2.62, 1.17, 13.06], [1.17, 6.27, 13.06], [3.94, 4.25, 14.14], [7.44, 9.35, 14.14], [3.65, 8.22, 14.75], [0.15, 3.12, 14.75], [4.97, 1.11, 15.82], [6.42, 6.21, 15.82], [1.87, 5.98, 15.94], [1.92, 0.88, 15.94], [5.72, 8.76, 17.18], [5.67, 3.66, 17.18], [2.62, 3.43, 17.3], [1.17, 8.53, 17.3], [3.94, 6.52, 18.38], [7.44, 1.42, 18.38], [3.65, 0.28, 18.99], [0.15, 5.39, 18.99], [4.97, 3.37, 20.06], [6.42, 8.47, 20.06], [1.87, 8.24, 20.19], [1.92, 3.14, 20.19], [5.72, 0.83, 21.42], [5.67, 5.93, 21.42], [2.62, 5.7, 21.55], [1.17, 0.6, 21.55], [3.94, 8.79, 22.62], [7.44, 3.69, 22.62], [3.65, 2.55, 23.23], [0.15, 7.65, 23.23], [4.97, 5.64, 24.3], [6.42, 0.54, 24.3], [1.87, 0.31, 24.43], [1.92, 5.41, 24.43], [5.72, 3.09, 25.66], [5.67, 8.2, 25.66], [2.58, 7.97, 25.79], [1.14, 2.86, 25.7], [3.98, 0.93, 26.88], [7.46, 5.85, 26.92], [3.71, 4.81, 27.41], [0.14, 9.95, 27.54], [4.67, 7.97, 28.66], [6.49, 2.84, 28.78], [1.87, 2.76, 28.44], [1.75, 7.54, 28.82], [6.18, 5.62, 29.66], [5.63, 0.25, 29.7], [2.89, 0.91, 30.32], [1.53, 4.9, 30.46], [4.99, 4.98, 32.29], [7.2, 8.19, 30.81], [5.61, 6.98, 53.92], [1.82, 4.02, 53.91], [6.82, 4.64, 52.93], [3.02, 6.36, 52.93], [6.82, 9.62, 53.09], [3.03, 1.38, 53.09], [6.22, 8.02, 52.58], [2.42, 2.98, 52.58], [0.26, 7.17, 52.3], [4.05, 3.83, 52.3], [4.35, 8.69, 52.16], [0.56, 2.31, 52.16], [5.25, 1.1, 51.38], [1.45, 9.89, 51.38], [5.34, 6.52, 51.27], [1.54, 4.48, 51.27], [2.54, 2.24, 50.58], [6.34, 8.75, 50.58], [6.62, 3.77, 50.47], [2.83, 7.23, 50.47], [0.64, 2.98, 50.19], [4.44, 8.02, 50.19], [0.16, 1.31, 49.65], [3.95, 9.69, 49.65], [7.62, 6.4, 49.58], [3.82, 4.6, 49.57], [1.26, 3.73, 48.67], [5.05, 7.26, 48.67], [5.02, 2.15, 48.6], [1.23, 8.85, 48.6], [6.24, 9.72, 47.76], [2.45, 1.27, 47.75], [6.15, 4.58, 47.7], [2.36, 6.42, 47.71], [5.66, 2.94, 47.1], [1.87, 8.05, 47.1], [7.26, 2.13, 46.81], [3.46, 8.87, 46.82], [3.73, 3.69, 46.77], [7.53, 7.31, 46.77], [4.73, 6.3, 45.97], [0.93, 4.7, 45.97], [4.73, 1.47, 45.97], [0.93, 9.52, 45.97], [1.93, 7.3, 45.17], [5.72, 3.69, 45.17], [6.0, 8.87, 45.12], [2.2, 2.13, 45.12], [7.59, 8.05, 44.84], [3.8, 2.94, 44.84], [7.1, 6.42, 44.23], [3.31, 4.58, 44.23], [7.01, 1.27, 44.18], [3.21, 9.72, 44.18], [0.65, 8.85, 43.34], [4.44, 2.15, 43.34], [4.43, 7.25, 43.24], [0.64, 3.75, 43.24], [5.66, 4.62, 42.4], [1.86, 6.37, 42.39], [5.56, 9.68, 42.34], [1.78, 1.32, 42.35], [5.08, 8.04, 41.74], [1.28, 2.95, 41.74], [6.67, 7.23, 41.45], [2.87, 3.77, 41.46], [3.15, 8.79, 41.41], [6.94, 2.2, 41.41], [4.14, 1.2, 40.61], [0.35, 9.8, 40.61], [4.14, 6.57, 40.61], [0.35, 4.42, 40.61], [1.35, 2.2, 39.81], [5.14, 8.79, 39.81], [5.41, 3.76, 39.76], [1.62, 7.23, 39.76], [7.01, 2.95, 39.48], [3.21, 8.04, 39.48], [6.51, 1.31, 38.87], [2.72, 9.68, 38.87], [6.43, 6.37, 38.82], [2.63, 4.62, 38.82], [7.64, 3.72, 37.96], [3.85, 7.16, 38.03], [3.63, 2.26, 37.58], [7.64, 8.9, 37.92], [5.14, 9.73, 37.06], [1.24, 1.08, 37.08], [4.86, 4.53, 36.64], [1.13, 6.34, 37.04], [4.33, 2.91, 36.03], [0.63, 8.01, 36.38], [5.9, 2.03, 35.92], [2.33, 8.85, 36.19], [2.55, 3.93, 35.34], [6.22, 7.3, 36.25], [3.63, 6.52, 35.45], [7.43, 4.71, 35.37], [3.21, 1.56, 35.02], [7.48, 9.7, 35.32], [0.97, 7.16, 34.46], [4.66, 3.44, 33.98], [4.97, 8.93, 34.39], [0.83, 2.67, 33.69], [6.68, 8.02, 34.35], [2.6, 2.98, 33.59], [5.94, 6.39, 33.69], [2.69, 4.42, 32.44], [5.95, 1.04, 33.29], [2.28, 9.5, 33.73], [7.3, 8.95, 32.82], [3.08, 1.6, 32.46]], "largest_force_eV_per_A": 0.077}, "notes_on_the_results": {"warnings": ["Ba₃W₂O₉'s bare levels, and so the dipole, are those of its partly filled plane, and may be far from a real surface's. So may the line-up, where the crystals hardly bond.", "The joined cell has next to no gap in r²SCAN, so the offsets depend on how the states there are filled.", "The joined cell has rearranged, moving an atom of Ca in Ca₂Si by 2.4 Å and an atom of O in Ba₃W₂O₉ by 1.2 Å, and another search could end elsewhere.", "The crystals have begun to react or mix, and the values include that. These atoms have lost at least half of their shortest bonds to their own crystal, and are bonded to the other: 1 Ca of Ca₂Si (from Si to O)."]}, "run_times": ["structure search with the learned potential PET-MAD and D3 (184 atoms): 533 s on 16 vCPUs (AMD EPYC).", "r²SCAN+rVV10 potentials and edges of a bulk crystal in our DFT code, 2 runs (12 to 28 atoms): 7 to 11 s each on 16 vCPUs (AMD EPYC, Intel Xeon).", "HSE06 band edges of a bulk crystal in our DFT code (12 atoms): 19 s on 16 vCPUs (Intel Xeon).", "HSE06 band edges of a bulk crystal in our DFT code (28 atoms): 9 s on 60 vCPUs (AMD EPYC).", "r²SCAN+rVV10 relaxation of a slab in our DFT code, 4 runs (72 to 184 atoms): 76 to 2,604 s each on 16 vCPUs (Intel Xeon).", "r²SCAN+rVV10 single point of a slab in our DFT code, 3 runs (72 to 184 atoms): 44 to 290 s each on 16 vCPUs (Intel Xeon)."]}